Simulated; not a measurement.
{"reaction": "NbBr5 + Al(CH3)3 → Nb(CH3)Br4 + Al(CH3)2Br", "what": "Exchange of ligands in the gas: Br on Nb changes places with CH3 on the Al of Al(CH3)3.", "about": "One reaction of two uncharged molecules in the gas. The first is a precursor for atomic layer or chemical vapour deposition, a fragment of one or the product of its earlier exchanges, and the other a co-reactant, etchant, by-product or radical that it may meet. Such reactions run where doses overlap, and are only analogues of those on a surface. The reaction was listed by rule, so the same pair may react faster in another way, and its molecules may never have been made. Each is taken as a monomer, though some, such as BH3 and many of Al's, dimerise. Formulas show which atoms are joined, and no multiple bonds.", "method": {"program": "PySCF 2.15.1, in Gaussian basis sets with density fitting. Elements beyond Kr have scalar-relativistic core potentials, and lighter ones no relativity.", "search": "The learned potential OrbMol-v2 searched each molecule's shapes, conformers and spins. It sought the path from random guesses with the bonds half made, and by drawing the free molecules together, and followed each saddle down on both sides. Isomers of one complex are taken to interconvert freely.", "structures": "The lowest few forms of each molecule and the lowest path's saddles were relaxed in ωB97X-D3(BJ), in def2-TZVP with def2-SVP on C and H. So were that path's intermediates, and the reactants' complex and the deepest one where the potential binds them by over 34 kJ/mol, in one whole spin. That functional also gave the harmonic vibrations (by finite differences), the dipoles, the Mayer bond orders and the Hirshfeld charges, whose free atoms are spherical, spin-restricted Hartree–Fock ones.", "energies": "Single points on those structures in def2-TZVPD, with no counterpoise correction. ωB97M-V is the main method, and each molecule has the spin that is lowest in it. Open shells are unrestricted, and so is a singlet saddle, pair's complex or molecule with a partly filled d shell, where ωB97X-D3(BJ) finds that lower. Those states were tested for stability only in that functional, from which the others start. The d⁰ molecules of Cr, Ru and Os were tested too, unless a doubt says otherwise, but are taken as open shells only where all four functionals prefer that by 8 kJ/mol or more, since exact exchange favours it. Other singlet molecules are restricted and untested. r²SCAN has no exact exchange, and usually puts barriers too low. Spin–orbit coupling is left out, but for the levels of free O, OH and halogen atoms, which are from separate first-order PBE0 runs in our DFT code.", "CCSD(T)": "On restricted Hartree–Fock orbitals with a frozen core, in def2-TZVPP, plus MP2's change on going to def2-QZVPP. It isn't extrapolated to a complete basis. Transition metals' outer s and p shells, and the d shells of Ga to Br and In to I, are correlated in these valence bases with no counterpoise correction, which overbinds their saddles and complexes (by up to 26 kJ/mol, or 39%, in a few tests in MP2).", "thermal_terms": "Ideal gases at 1 bar, of rigid rotors with unscaled harmonic vibrations, each in one conformer. The entropy of modes under about 100 cm⁻¹ is damped by Grimme's formula. All the methods share these terms.", "rates": "Transition-state theory from the free reactants over each saddle, with Eckart's tunnelling. That is in series with their meeting, as hard spheres 5 Å across, and with the products' parting, by detailed balance with such a meeting (or for a single product, with its falling apart at kT/h). They're forward rates, in the limit of high pressure, with any complex in a steady state. An error of 10 kJ/mol changes one eightfold at 300 °C. The shared entropies' error can be tenfold too, and isn't in the spread."}, "known_errors": ["Against measurements on small molecules, ωB97M-V missed three of our five marks. Its reaction enthalpies are off by 7 kJ/mol on average (8%) in 27 cases with no transition metal, which passed, and by 20 (24%) in 14 with one, which missed. Its 16 rates of abstraction are off threefold on average, which passed. Its 12 other rates are off twentyfold, and their changes between like cases by 106%, which missed. The worst are its only two of transition metals: Ti(NMe2)4 with NH3 is ten million times too slow, for no known reason, and Fe(CO)4 with H2, which changes spin, 20,000 times too fast. Its 20 activation energies are off by 7 kJ/mol (42%), which missed. In that order CCSD(T), which lacks that Ti case, is off by 6%, 16%, elevenfold, eightfold and 21%. Four more cases have no calculated rate. Nearly all the rates are of silanes and germanes, and none is of Mo, W, Ru, Rh or Ir, nor of an exchange between centres, a silylation, an addition to an oxo or a transfer of O.", "In 47 random cases with a rate, most of them small, a separate search from other random starts gave one over ten times higher in 1 (2%), by 300,000 times, and over ten times lower in 2.", "DFT refines only the potential's lowest saddle for a stage, unless that fails. "], "molecules": {"NbBr5": {"spin": "singlet", "reacting_bonds": ["Nb–Br 2.45 Å, order 1.16"], "charges_e": ["Nb +0.61"], "dipole_D": 0.01, "symmetry_number": 6}, "Al(CH3)3": {"spin": "singlet", "reacting_bonds": ["Al–C 1.96 Å, order 1.05"], "dipole_D": 0.01, "symmetry_number": 6}, "Nb(CH3)Br4": {"spin": "singlet", "reacting_bonds": ["Nb–C 2.14 Å, order 1.14"], "charges_e": ["Nb +0.66"], "dipole_D": 1.15, "symmetry_number": 2}, "Al(CH3)2Br": {"spin": "singlet", "reacting_bonds": ["Al–Br 2.27 Å, order 1.12"], "charges_e": ["Al +0.55"], "dipole_D": 2.3, "symmetry_number": 2}}, "reaction_enthalpy_at_298_K_kJ_mol": {"ωB97M-V": -56.2, "PW6B95-D3(BJ)": -43.5, "PBE0-D3(BJ)": -45.9, "r²SCAN-D4": -42.6, "CCSD(T)": -49.8, "range": "13.6 kJ/mol, 29% of their mean size", "signs": "agree"}, "of_which_zero_point_kJ_mol": 3.6, "reaction_entropy_at_298_K_J_mol_K": 15.7, "ωB97M-V_reaction_free_energy_at_1_bar_kJ_mol": {"100 °C": -62.3, "200 °C": -64.1, "300 °C": -66.0, "400 °C": -67.9}, "paths": [{"whole_spin": "singlet", "tries": 64, "path": "The lowest found. A lower one may exist.", "stages": [{"no_saddle_in_DFT": "On the potential the free reactants can fall together into an intermediate with both the old and the new bonds with no barrier. ωB97X-D3(BJ) single points at 27 places on that approach, from +8 to -100 kJ/mol over those molecules in their lowest spins, rise by 15 kJ/mol, so there may be a barrier of up to about that, but a search from their top found no saddle of this reaction."}, {"imaginary_mode_cm-1": "69i", "enthalpy_over_the_free_reactants_at_298_K_kJ_mol": {"ωB97M-V": -67.4, "PW6B95-D3(BJ)": -63.8, "PBE0-D3(BJ)": -56.5, "r²SCAN-D4": -44.1, "range": "23.3 kJ/mol, 40% of their mean size", "signs": "agree"}, "of_which_zero_point_kJ_mol": 8.6, "entropy_at_298_K_J_mol_K": -193.5, "parting": ["Nb–Br 2.89 Å, order 0.45", "Al–C 2.90 Å, order 0.11"], "forming": ["Nb–C 2.20 Å, order 1.07", "Al–Br 2.33 Å, order 0.84"], "charge_on_the_first_reactants_atoms_e": -0.05, "structure_Å": "Nb 0.00 0.00 0.00; Br 1.89 -1.31 -0.93; Br -0.30 -1.46 1.88; Br 0.31 1.72 -2.30; Br -1.40 1.79 0.89; Br -1.63 -0.88 -1.59; Al 2.63 1.75 -2.12; C 3.60 0.51 -3.25; H 2.95 -0.24 -3.72; H 4.38 -0.03 -2.68; H 4.11 1.08 -4.04; C 3.39 3.39 -1.41; H 4.23 3.18 -0.73; H 3.80 3.98 -2.25; H 2.66 4.01 -0.88; C 1.63 1.36 0.57; H 1.66 1.04 1.63; H 1.40 2.43 0.54; H 2.65 1.16 0.20"}], "lowest_complexes_found": [{"what": "the products' complex", "enthalpy_over_the_free_reactants_at_298_K_kJ_mol": {"ωB97M-V": -126.7, "PW6B95-D3(BJ)": -119.2, "PBE0-D3(BJ)": -117.0, "r²SCAN-D4": -103.5, "range": "23.2 kJ/mol, 20% of their mean size", "signs": "agree"}, "entropy_at_298_K_J_mol_K": -168.3, "parting": ["Nb–Br 2.75 Å, order 0.62", "Al–C 5.05 Å, order 0.00"], "forming": ["Nb–C 2.13 Å, order 1.18", "Al–Br 2.41 Å, order 0.62"], "other_bonds_between_the_two": ["Br–Al 2.46 Å, order 0.53"], "charge_on_the_first_reactants_atoms_e": 0.07}, {"what": "an intermediate with both the old and the new bonds", "enthalpy_over_the_free_reactants_at_298_K_kJ_mol": {"ωB97M-V": -73.7, "PW6B95-D3(BJ)": -79.4, "PBE0-D3(BJ)": -74.7, "r²SCAN-D4": -63.4, "range": "16.0 kJ/mol, 22% of their mean size", "signs": "agree"}, "entropy_at_298_K_J_mol_K": -191.0, "parting": ["Nb–Br 2.70 Å, order 0.65", "Al–C 2.15 Å, order 0.45"], "forming": ["Nb–C 2.35 Å, order 0.77", "Al–Br 2.38 Å, order 0.58"], "other_bonds_between_the_two": ["Nb–H 2.29 Å, order 0.14"], "charge_on_the_first_reactants_atoms_e": 0.07}, {"what": "the reactants' complex", "enthalpy_over_the_free_reactants_at_298_K_kJ_mol": {"ωB97M-V": -29.0, "PW6B95-D3(BJ)": -32.8, "PBE0-D3(BJ)": -30.5, "r²SCAN-D4": -26.1, "range": "6.7 kJ/mol, 23% of their mean size", "signs": "agree"}, "entropy_at_298_K_J_mol_K": -159.5, "parting": ["Nb–Br 2.52 Å, order 0.94", "Al–C 1.97 Å, order 1.06"], "forming": ["Nb–C 4.21 Å, order 0.00", "Al–Br 2.75 Å, order 0.25"], "charge_on_the_first_reactants_atoms_e": 0.28}]}], "rates": {"°C": [100, 200, 300, 400], "log10_rate_constant_cm3_per_molecule_and_s": {"ωB97M-V": [-9.6, -9.6, -10.1, -10.8], "PW6B95-D3(BJ)": [-9.6, -9.7, -10.4, -11.0], "PBE0-D3(BJ)": [-9.6, -10.2, -11.0, -11.6], "r²SCAN-D4": [-10.4, -11.4, -12.1, -12.6], "range": [0.8, 1.8, 2.0, 1.8]}, "ωB97M-V_log10_chance_per_collision": [0.0, -0.1, -0.6, -1.3], "ωB97M-V_limited_at_300_°C_by": "a saddle", "ωB97M-V_tunnelling_factor_at_the_highest_saddle": [1.0, 1.0, 1.0, 1.0]}, "doubts": ["Some of these results are doubtful; see the notes after them."], "notes_on_the_results": {"doubts": ["A stage of the singlet path has no saddle in DFT, and its rate takes that stage to be no bottleneck.", "Its highest saddle lies below the free reactants in electronic energy, where transition-state theory overstates the rate."]}, "run_times": ["search over shapes, conformers and spins, with the learned potential OrbMol-v2, 4 runs (6 to 13 atoms): 20 to 26 s each on 4 vCPUs (AMD EPYC, Intel Xeon).", "ωB97X-D3(BJ) relaxations and vibrations, and single points in four functionals, in PySCF, 2 runs (6 to 9 atoms): 955 to 1,216 s each on 8 vCPUs (AMD EPYC).", "ωB97X-D3(BJ) relaxations and vibrations, and single points in four functionals, in PySCF, 2 runs (10 to 13 atoms): 243 to 320 s each on 4 vCPUs (AMD EPYC).", "search for a reaction's path, with the learned potential OrbMol-v2 (19 atoms): 266 s on 16 vCPUs (Intel Xeon).", "ωB97X-D3(BJ) single points along a path, and a saddle search from its top, in PySCF (19 atoms): 11,828 s on 16 vCPUs (AMD EPYC).", "ωB97X-D3(BJ) saddle search and vibrations, and single points in four functionals, in PySCF (19 atoms): 3,487 s on 16 vCPUs (Intel Xeon).", "ωB97X-D3(BJ) relaxation of a complex, its vibrations, and single points in four functionals, in PySCF, 3 runs (19 atoms): 4,231 to 5,563 s each on 16 vCPUs (AMD EPYC, Intel Xeon).", "CCSD(T) in a triple-zeta basis, and MP2 in that and a quadruple-zeta one, in PySCF, 2 runs (6 to 9 atoms): 1,318 to 2,652 s each on 32 vCPUs (AMD EPYC).", "CCSD(T) in a triple-zeta basis, and MP2 in that and a quadruple-zeta one, in PySCF, 2 runs (10 to 13 atoms): 348 to 398 s each on 8 vCPUs (AMD EPYC)."]}